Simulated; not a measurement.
{"formula": "RhAt3", "space_group": "C2/m", "property": "a calculation that gave no result", "of": {"calculation": "an absorption spectrum with spin–orbit coupling", "settings": {"gap": "HSE06", "wavelength": 589, "thickness": 500}}, "method": {"name": "an absorption spectrum with spin–orbit coupling, for the crystal as relaxed in r²SCAN+rVV10", "program": "dft"}, "notes": ["The remaining notes are on the crystal's structure and ground state.", "Nearly all the compounds of At from which the hull is built are copies of like elements' compounds, so a missing competing phase is likelier than usual.", "Spin–orbit coupling, left out unless a result names it, is strong in At. In our r²SCAN tests it raised four astatides' formation energies by 0.2 eV per At atom, lowered KAtF₄'s by as much, and narrowed the astatides' gaps by up to 0.9 eV.", "The ground state's two gaps alone don't show whether spin–orbit coupling has inverted the bands.", "With spin–orbit coupling a gap in r²SCAN+rVV10 is usually too narrow, unless the bands are inverted, so it needn't be nearer the real one than the gap without."], "caution": "The crystal's structure or ground state is in some doubt; see the notes after the results.", "structure": {"cell": {"a": 6.999, "b": 12.12, "c": 6.967, "beta": 107.72}, "sites": [["Rh", "4g", 0, 0.1666, 0], ["At", "4i", 0.22, 0, 0.2386], ["At", "8j", 0.2536, 0.1759, 0.7652]], "relaxed_in": "r²SCAN+rVV10", "starting_structure": "a guess, made by putting other elements into another crystal's structure, with its cell estimated from like compounds, by learned potentials and a fit to DFT's volumes"}, "ground_state": {"method": "r²SCAN+rVV10", "program": "dft", "energy_above_hull_meV_per_atom": 0, "magnetic_order": "none"}, "notes_on_the_results": {"notes": ["With spin–orbit coupling r²SCAN's bands have no gap, against 0.74 eV without it, and a metal's spectrum with the coupling hasn't been set up here.", "The remaining notes are on the crystal's structure and ground state.", "At its size, the gap in r²SCAN+rVV10 is typically 20 to 40% too narrow, by our tests, and can be under half the real one."]}, "run_times": {"this_calculation": ["r²SCAN single point, 2 runs (8 atoms): 15 s (36 k-points) and 37 s (135 k-points) on 4 vCPUs (Intel Xeon).", "r²SCAN single point with band energies (8 atoms, 100 k-points, bands at 148 k-points): 43 s on 16 vCPUs (Intel Xeon).", "r²SCAN single point with band energies, 2 runs (8 atoms, 100 k-points): 40 s (bands at 30 k-points) and 43 s (bands at 35 k-points) on 4 vCPUs (Intel Xeon).", "r²SCAN+SOC single point with band energies (8 atoms, 60 k-points, with a search for the band edges over many further k-points): 7.0 min on 16 vCPUs (Intel Xeon).", "Together these used 2.2 vCPU-hours."]}}